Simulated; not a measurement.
{"property": "nucleation of a metal on a surface: a small cluster, flat against heaped", "metal": "Ag", "atoms": 2, "substrate": "α-cristobalite SiO₂(101) with 4.9 F per nm²", "series": ["Ag clusters on α-cristobalite SiO₂(101) with 4.9 F per nm², by the number of atoms", "Clusters of 2 atoms on α-cristobalite SiO₂(101) with 4.9 F per nm², by the metal", "Clusters of 2 Ag atoms, by the substrate"], "slab": "The slab was cut from the bulk crystal, with two sheets of tetrahedra. Its lowest layers are held at the bulk's places, and their cut bonds are capped with H. Its top was annealed with the learned potential PET-MAD-S 1.6, and r²SCAN+rVV10 then chose among several forms. Its cell has 104 atoms.", "method": "Plane-wave PAW DFT, with a dipole correction, a 2×2 k-mesh and 0.03 eV of Gaussian smearing, from which the energies are extrapolated to none. r²SCAN+rVV10 (cutoff 570 eV) chose the structures. PBEsol (510 eV) and rev-vdW-DF2 (510 eV) relaxed those again wherever they give a value, with no wider search. All are on r²SCAN+rVV10's lattice. HSE06+D3(BJ) (510 eV) gives single points on r²SCAN+rVV10's structures. In the DFT code each final energy had a search for lower electronic states with collinear spins, which doesn't try every magnetic order. There is no spin–orbit, zero-point or thermal term, and no vibrations were calculated. The free atom is in each method's lowest state, which needn't be the real atom's.", "search": "The learned potentials PET-MAD-S v1.6.0 and PET-OMat-S v1.0.0 (with D3) and a third one relaxed 350 random, grown and altered starts, and any that split or came within 4.3 Å of its periodic image was dropped. r²SCAN+rVV10 at 450 eV on a 1×1 k-mesh shifted off Γ began to relax 16 of their low structures, and went on with 8, of which 4 had the full settings. A potential also chose some of the relaxations' steps, but every structure here ends on DFT's own forces (at most 0.06 eV/Å, or 0.08 in the other relaxed methods).", "definitions": "A cluster is heaped if an atom sits on top of others, or stands over 1.2 Å above one and clearly further from the slab, so an upright one counts. Any other is called flat, and can be tilted, puckered or even three-dimensional. Either may be a saddle. One under which a bond of the slab has parted counts apart, as reacted. Reactions, alloying and defects weren't searched for. But for their difference, the energies are of the lower of flat and heaped, and a positive binding is a gain.", "known_errors": "This method missed our own marks against measurements. In r²SCAN+rVV10, dimers' binding on metals had a median error of 47% (0.09 eV; always guessing the measured median gives 34%), too strong in 6 of 14, with the right sign in 10 of 11 changes over 0.1 eV. Lone atoms' binding, nearly all on metals, had a median error of 26% (0.53 eV; always guessing the measured median gives 15%), too strong in 21 of 26, with the right sign in 48 of 62 changes over 0.1 eV. Whether the flat cluster of six is the lower gave the observed wetting in 50 of 59 pairs, and wrongly said 'wets' in 9 and 'does not wet' in 0, while guessing that metals alone are wetted gets 50. No nitride, silica or passivated face was among these. A search of twice the effort from another seed, on 25 random pairs of this sort, ended over 0.1 eV lower for 8 of 129 structures and as much higher for 1 (by at most 1.2 eV, or 11% of that one's binding against free atoms). It found 6 forms that the first hadn't, and missed 3. With a denser mesh (and a metal one layer thicker) or a wider sheet, the binding per atom of 12 clusters of four against free atoms moved by at most 0.09 eV (2%). Heaped less flat moved by at most 0.11 eV (10% of its mean size), but for one case whose new search missed the lowest heap, by 2.0 eV.", "energies_eV": {"heaped less flat, for the whole cluster (positive if flat is lower)": {"r²SCAN+rVV10": 0.0, "PBEsol": -0.01, "HSE06+D3(BJ)": 0.01}, "binding per atom, against lone adatoms": {"r²SCAN+rVV10": 0.89, "PBEsol": 1.0, "rev-vdW-DF2": 0.87, "HSE06+D3(BJ)": 0.75}, "binding of the last atom, against a lone adatom": {"r²SCAN+rVV10": 1.77, "PBEsol": 1.99, "rev-vdW-DF2": 1.75, "HSE06+D3(BJ)": 1.5}, "energy per atom over the bulk metal": {"r²SCAN+rVV10": 2.04, "PBEsol": 2.04, "rev-vdW-DF2": 1.74}, "binding per atom, against free atoms": {"r²SCAN+rVV10": 1.13, "PBEsol": 1.05, "rev-vdW-DF2": 1.03, "HSE06+D3(BJ)": 1.0}}, "agreement_on_the_sign": {"heaped less flat, for the whole cluster (positive if flat is lower)": "too close to tell, as a value is within 0.05 eV of zero", "binding per atom, against lone adatoms": "all 4 methods agree"}, "changes_of_form": ["In rev-vdW-DF2 the heaped cluster became flat."], "structures_in_r²SCAN+rVV10": {"surface_cell_ang": [[12.86, 0.0], [-2.05, 12.69]], "flat": {"shape": "a line", "raised_atoms": 0, "distances_between_neighbours_ang": [2.53], "each_atom's_nearest_in_the_slab_ang": ["F 3.05, O 3.48", "F 2.70"], "heights_over_the_clean_slab's_highest_atom_but_H_ang": [1.41, 0.99], "largest_move_of_a_slab_atom_but_H_ang": 0.09, "bader_charge_e": 0.09, "atoms'_Hirshfeld_moments_muB": [0.0, 0.0], "moment_of_the_cell_muB": 0.0, "highest_filled_and_lowest_empty_level_on_the_mesh_from_the_vacuum_eV": [-5.25, -2.8], "binding_within_the_cluster_lifted_off_and_frozen_eV": 1.78, "binding_of_that_frozen_cluster_to_the_slab_eV": 0.48, "distance_to_its_periodic_image_ang": 10.4, "atoms_from_its_middle_ang": ["Ag 1.22 0.24 0.21", "Ag -1.22 -0.24 -0.21"], "nearest_slab_atoms_ang": ["F -3.73 -0.09 -1.20", "F 1.81 2.56 -1.68", "O -2.28 1.46 -2.61", "O -1.14 -1.85 -3.04"]}, "heaped": {"shape": "a line", "raised_atoms": 1, "distances_between_neighbours_ang": [2.52], "each_atom's_nearest_in_the_slab_ang": ["O 2.63", "O 3.52"], "heights_over_the_clean_slab's_highest_atom_but_H_ang": [0.54, 1.78], "largest_move_of_a_slab_atom_but_H_ang": 0.1, "bader_charge_e": 0.08, "atoms'_Hirshfeld_moments_muB": [0.0, 0.0], "moment_of_the_cell_muB": 0.0, "highest_filled_and_lowest_empty_level_on_the_mesh_from_the_vacuum_eV": [-5.25, -2.77], "binding_within_the_cluster_lifted_off_and_frozen_eV": 1.78, "binding_of_that_frozen_cluster_to_the_slab_eV": 0.47, "distance_to_its_periodic_image_ang": 10.9, "atoms_from_its_middle_ang": ["Ag -1.03 0.38 -0.62", "Ag 1.03 -0.38 0.62"], "nearest_slab_atoms_ang": ["O -2.51 1.38 -2.55", "F -4.04 -0.10 -1.15", "O -0.08 1.54 -3.53", "O -1.41 -1.87 -3.01"]}}, "states_in_HSE06+D3(BJ)": {"flat": {"moment_of_the_cell_muB": 0.0, "highest_filled_and_lowest_empty_level_on_the_mesh_from_the_vacuum_eV": [-5.36, -2.53]}, "heaped": {"moment_of_the_cell_muB": 0.0, "highest_filled_and_lowest_empty_level_on_the_mesh_from_the_vacuum_eV": [-5.36, -2.5]}, "clean slab": {"band_edges_from_the_vacuum_on_a_2x2_mesh_through_Gamma_eV": [-10.29, -2.06]}, "D3's_part_of_heaped_less_flat_which_can_jump_with_coordination_eV": -0.01}, "lone_adatom": {"binding_against_the_free_atom_eV": {"r²SCAN+rVV10": 0.24, "PBEsol": 0.05, "rev-vdW-DF2": 0.15, "HSE06+D3(BJ)": 0.25}, "in_r²SCAN+rVV10": {"each_atom's_nearest_in_the_slab_ang": ["O 3.20, F 3.37, O 3.38, O 3.39, O 3.48, F 3.50"], "heights_over_the_clean_slab's_highest_atom_but_H_ang": [0.77], "largest_move_of_a_slab_atom_but_H_ang": 0.02, "bader_charge_e": 0.07, "atoms'_Hirshfeld_moments_muB": [0.8], "moment_of_the_cell_muB": 1.0, "highest_filled_and_lowest_empty_level_on_the_mesh_from_the_vacuum_eV": [-5.0, -3.79]}}, "free_atom's_unpaired_electrons": {"r²SCAN+rVV10": 1.0, "PBEsol": 1.0, "rev-vdW-DF2": 1.0, "HSE06+D3(BJ)": 1.0}, "bulk_metal_cohesive_energy_eV": {"r²SCAN+rVV10": 3.17, "PBEsol": 3.09, "rev-vdW-DF2": 2.77}, "clean_slab_in_r²SCAN+rVV10": {"band_edges_from_the_vacuum_on_a_2x2_mesh_through_Gamma_eV": [-9.39, -2.32]}, "run_times": ["relaxations with a learned potential, and not DFT, 6 runs (105 to 106 atoms): 1 to 10 s each on one shared H100.", "search for a cluster's structures on the learned potential PET-MAD-S v1.6.0, 2 runs (105 to 106 atoms): 164 to 508 s each on 8 vCPUs (AMD EPYC, Intel Xeon).", "search for a cluster's structures on the learned potential PET-OMat-S v1.0.0, 2 runs (105 to 106 atoms): 184 to 503 s each on 8 vCPUs (AMD EPYC, Intel Xeon).", "r²SCAN+rVV10 points of a first look at a cluster, in the DFT code, 7 runs (105 to 106 atoms): 94 to 274 s each on 8 vCPUs (AMD EPYC, AMD EPYC 9755, Intel Xeon).", "r²SCAN+rVV10 points of a first look at a cluster (first steps chosen on PET-MAD-S v1.6.0, corrected to them), in the DFT code, 7 runs (105 to 106 atoms): 129 to 314 s each on 8 vCPUs (AMD EPYC, AMD EPYC 9755, Intel Xeon).", "r²SCAN+rVV10 points of a first look at a cluster (first steps chosen on PET-OMat-S v1.0.0, corrected to them), in the DFT code, 10 runs (105 to 106 atoms): 101 to 466 s each on 8 vCPUs (AMD EPYC, AMD EPYC 9755, Intel Xeon).", "r²SCAN+rVV10 points that relax a cluster, in the DFT code, 5 runs (105 to 106 atoms): 71 to 301 s each on 8 vCPUs (AMD EPYC, AMD EPYC 9755, Intel Xeon).", "r²SCAN+rVV10 points that relax a cluster (first steps chosen on PET-MAD-S v1.6.0, corrected to them), in the DFT code, 4 runs (105 to 106 atoms): 58 to 293 s each on 8 vCPUs (AMD EPYC, AMD EPYC 9755).", "r²SCAN+rVV10 points that relax a cluster (first steps chosen on PET-OMat-S v1.0.0, corrected to them), in the DFT code, 3 runs (105 to 106 atoms): 247 to 381 s each on 8 vCPUs (AMD EPYC 9755).", "r²SCAN+rVV10 points that relax a cluster, with the search for lower states, in the DFT code, 4 runs (105 to 106 atoms): 231 to 865 s each on 16 vCPUs (AMD EPYC, Intel Xeon).", "r²SCAN+rVV10 points that relax a cluster, with the search for lower states (first steps chosen on PET-MAD-S v1.6.0, corrected to them), in the DFT code, 2 runs (106 atoms): 167 to 355 s each on 16 vCPUs (AMD EPYC).", "PBEsol points that relax a cluster, with the search for lower states (first steps chosen on PET-MAD-S v1.6.0, corrected to them), in the DFT code, 2 runs (106 atoms): 154 to 186 s each on 16 vCPUs (AMD EPYC 9755, Intel Xeon 6975P-C).", "rev-vdW-DF2 points that relax a cluster, with the search for lower states (first steps chosen on PET-MAD-S v1.6.0, corrected to them), in the DFT code, 2 runs (106 atoms): 154 to 360 s each on 16 vCPUs (AMD EPYC, Intel Xeon).", "HSE06+D3(BJ) single point of a cluster on its slab, with the search for lower states, in the DFT code, 3 runs (105 to 106 atoms): 983 to 1,763 s each on 32 vCPUs (AMD EPYC 9755, Intel Xeon).", "r²SCAN+rVV10 single points of a cluster lifted off its slab, with the search for lower states, in the DFT code, 2 runs (2 atoms): 46 to 85 s each on 8 vCPUs (AMD EPYC 9755, Intel Xeon).", "r²SCAN+rVV10 relaxation of a clean slab (104 atoms): 128 s on 16 vCPUs (AMD EPYC).", "test of whether clusters break a slab's bonds, on the learned potential PET-MAD-S v1.6.0 (108 atoms): 291 s on 4 vCPUs (AMD EPYC).", "test of whether clusters break a slab's bonds, on the learned potential PET-OMat-S v1.0.0 (108 atoms): 263 s on 4 vCPUs (AMD EPYC).", "drawing of a cluster's random starts, 14 runs (105 to 110 atoms): 3 to 4 s each on 4 vCPUs (AMD EPYC, Intel Xeon).", "PBEsol relaxation of a clean slab, 2 runs (104 atoms): 28 to 77 s each on 16 vCPUs (AMD EPYC).", "PBEsol points that relax a cluster, with the search for lower states, in the DFT code (105 atoms): 79 s on 16 vCPUs (AMD EPYC).", "rev-vdW-DF2 relaxation of a clean slab, 2 runs (104 atoms): 52 to 108 s each on 16 vCPUs (AMD EPYC).", "rev-vdW-DF2 points that relax a cluster, with the search for lower states, in the DFT code (105 atoms): 654 s on 16 vCPUs (Intel Xeon).", "r²SCAN+rVV10 single point of a clean slab, with the search for lower states, in the DFT code (104 atoms): 101 s on 16 vCPUs (AMD EPYC).", "r²SCAN+rVV10 states of a free atom in the DFT code (1 atoms): 38 s on 8 vCPUs (AMD EPYC).", "r²SCAN+rVV10 relaxation of a bulk metal in the DFT code (1 atoms): 9 s on 8 vCPUs (AMD EPYC).", "r²SCAN+rVV10 single point of a clean slab, for its band edges, in the DFT code (104 atoms): 9 s on one H200.", "PBEsol single point of a clean slab, with the search for lower states, in the DFT code (104 atoms): 59 s on 16 vCPUs (AMD EPYC).", "PBEsol states of a free atom in the DFT code (1 atoms): 12 s on 8 vCPUs (AMD EPYC).", "PBEsol relaxation of a bulk metal in the DFT code (1 atoms): 8 s on 8 vCPUs (AMD EPYC).", "rev-vdW-DF2 single point of a clean slab, with the search for lower states, in the DFT code (104 atoms): 75 s on 16 vCPUs (AMD EPYC).", "rev-vdW-DF2 states of a free atom in the DFT code (1 atoms): 23 s on 8 vCPUs (AMD EPYC).", "rev-vdW-DF2 relaxation of a bulk metal in the DFT code (1 atoms): 9 s on 8 vCPUs (AMD EPYC).", "HSE06+D3(BJ) single point of a clean slab, with the search for lower states, in the DFT code (104 atoms): 43 s on one H200.", "HSE06+D3(BJ) states of a free atom in the DFT code (1 atoms): 24 s on 8 vCPUs (AMD EPYC).", "HSE06+D3(BJ) single point of a clean slab, for its band edges, in the DFT code (104 atoms): 10 s on one H100."]}